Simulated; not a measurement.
{"series": "Diffusion of Nb in place of Ti, with one Ti vacancy, along grain boundaries of TiSi2 (C54)", "what_changes": "the boundary", "about": "These values are gathered from the members' own records, and the series may have further members that aren't given here. A pair of members is compared in the methods that have both. The methods disagree on it if two put it in opposite orders, each by more than any stated margin, and it's otherwise too close to tell if one is within that margin. Signs are counted likewise. A percentage is null where the mean size is within the margin. Agreement between methods doesn't show that they're right.", "quantities": [{"quantity": "migration barrier in the easiest direction, in eV", "methods_and_checks": ["r²SCAN forms and saddles in the DFT code, from a learned potential's search, with the other methods as single points on those structures, scaled to their own lattices. They're at 0 K, with one defect in a small periodic cell. Each migration barrier counts from the lowest state in its own cell, so a boundary that binds the mover can have a higher one than the crystal and still carry more. A migration barrier leaves out the cost of forming the defect. Antisites weren't sought beside a guest, while one of the host's own defects stands for any small group that was found with that atom less or more. Too few measurements could be compared to pass or fail our migration barriers in conducting compounds. The mean error of r²SCAN was 1.56 eV for 3 loosely measured activation energies of guests in films of TiN (205% of their size, with all of ours too high). Such measurements disagree widely, and a film may have open gaps between its grains."], "members": [{"member": "(011) twin boundary", "r²SCAN": 4.19, "PBEsol": 4.19, "RPBE": 3.91}, {"member": "(131) twin boundary", "note": "For Nb in place of Ti, with one Ti vacancy, at the boundary: in this narrow cell it can travel through its periodic image, by a closed row of displaced atoms or by leaving a part of itself behind, which is no lone defect's route. Such forms, and the hops whose proposed paths do so, were set aside. At the boundary a lone Ti vacancy's lowest route passes through antisites in r²SCAN. Those weren't sought systematically beside the guest, so the guest's barrier may be too high, and its values don't compare with that vacancy's.", "r²SCAN": 4.54, "PBEsol": 4.48, "RPBE": 4.12}, {"member": "(113) twin boundary", "note": "For Nb in place of Ti, with one Ti vacancy, at the boundary: its highest hop along [1-10] moves 6 atoms at once, by 9.4 Å in all, in a cell only 8.3 Å wide, so its barrier may depend on that width. At the boundary a lone Ti vacancy's lowest route passes through antisites in r²SCAN. Those weren't sought systematically beside the guest, so the guest's barrier may be too high, and its values don't compare with that vacancy's.", "r²SCAN": 3.32, "PBEsol": 3.61, "RPBE": 3.23}], "agreement": {"margin": 0.05, "all methods": {"on_each_member's_sign": {"agree": 3, "disagree": 0}, "on_each_pair's_order": {"agree": 3, "disagree": 0}}, "PBEsol against r²SCAN": {"on_each_member's_sign": {"agree": 3, "disagree": 0}, "on_each_pair's_order": {"agree": 3, "disagree": 0}, "mean_difference": 0.0767, "mean_absolute_difference_as_percent_of_the_mean_size": 2.9, "mean_absolute_difference_in_changes_between_members_as_percent_of_their_mean_size": 28.7}, "RPBE against r²SCAN": {"on_each_member's_sign": {"agree": 3, "disagree": 0}, "on_each_pair's_order": {"agree": 3, "disagree": 0}, "mean_difference": -0.263, "mean_absolute_difference_as_percent_of_the_mean_size": 6.6, "mean_absolute_difference_in_changes_between_members_as_percent_of_their_mean_size": 27.0}}}, {"quantity": "segregation energy of the lowest state, in eV (negative where it's bound)", "methods_and_checks": ["r²SCAN forms and saddles in the DFT code, from a learned potential's search, with the other methods as single points on those structures, scaled to their own lattices. They're at 0 K, with one defect in a small periodic cell. Each migration barrier counts from the lowest state in its own cell, so a boundary that binds the mover can have a higher one than the crystal and still carry more. A migration barrier leaves out the cost of forming the defect. Antisites weren't sought beside a guest, while one of the host's own defects stands for any small group that was found with that atom less or more. Too few measurements could be compared to pass or fail our migration barriers in conducting compounds. The mean error of r²SCAN was 1.56 eV for 3 loosely measured activation energies of guests in films of TiN (205% of their size, with all of ours too high). Such measurements disagree widely, and a film may have open gaps between its grains. "], "members": [{"member": "(011) twin boundary", "r²SCAN": -0.4, "PBEsol": -0.29, "RPBE": -0.32}, {"member": "(131) twin boundary", "note": "For Nb in place of Ti, with one Ti vacancy, at the boundary: in this narrow cell it can travel through its periodic image, by a closed row of displaced atoms or by leaving a part of itself behind, which is no lone defect's route. Such forms, and the hops whose proposed paths do so, were set aside. At the boundary a lone Ti vacancy's lowest route passes through antisites in r²SCAN. Those weren't sought systematically beside the guest, so the guest's barrier may be too high, and its values don't compare with that vacancy's.", "r²SCAN": -1.13, "PBEsol": -1.08, "RPBE": -1.03}, {"member": "(113) twin boundary", "note": "For Nb in place of Ti, with one Ti vacancy, at the boundary: its highest hop along [1-10] moves 6 atoms at once, by 9.4 Å in all, in a cell only 8.3 Å wide, so its barrier may depend on that width. At the boundary a lone Ti vacancy's lowest route passes through antisites in r²SCAN. Those weren't sought systematically beside the guest, so the guest's barrier may be too high, and its values don't compare with that vacancy's.", "r²SCAN": -1.54, "PBEsol": -1.55, "RPBE": -1.39}], "agreement": {"margin": 0.05, "all methods": {"on_each_member's_sign": {"agree": 3, "disagree": 0}, "on_each_pair's_order": {"agree": 3, "disagree": 0}}, "PBEsol against r²SCAN": {"on_each_member's_sign": {"agree": 3, "disagree": 0}, "on_each_pair's_order": {"agree": 3, "disagree": 0}, "mean_difference": 0.05, "mean_absolute_difference_as_percent_of_the_mean_size": 5.5, "mean_absolute_difference_in_changes_between_members_as_percent_of_their_mean_size": 10.5}, "RPBE against r²SCAN": {"on_each_member's_sign": {"agree": 3, "disagree": 0}, "on_each_pair's_order": {"agree": 3, "disagree": 0}, "mean_difference": 0.11, "mean_absolute_difference_as_percent_of_the_mean_size": 10.7, "mean_absolute_difference_in_changes_between_members_as_percent_of_their_mean_size": 6.1}}}, {"quantity": "migration barrier in the easiest direction less the perfect crystal's, in eV", "methods_and_checks": ["r²SCAN forms and saddles in the DFT code, from a learned potential's search, with the other methods as single points on those structures, scaled to their own lattices. They're at 0 K, with one defect in a small periodic cell. Each migration barrier counts from the lowest state in its own cell, so a boundary that binds the mover can have a higher one than the crystal and still carry more. A migration barrier leaves out the cost of forming the defect. Antisites weren't sought beside a guest, while one of the host's own defects stands for any small group that was found with that atom less or more. Too few measurements could be compared to pass or fail our migration barriers in conducting compounds. The mean error of r²SCAN was 1.56 eV for 3 loosely measured activation energies of guests in films of TiN (205% of their size, with all of ours too high). Such measurements disagree widely, and a film may have open gaps between its grains."], "members": [{"member": "(011) twin boundary", "r²SCAN": -0.61, "PBEsol": -0.56, "RPBE": -0.59}, {"member": "(131) twin boundary", "note": "For Nb in place of Ti, with one Ti vacancy, at the boundary: in this narrow cell it can travel through its periodic image, by a closed row of displaced atoms or by leaving a part of itself behind, which is no lone defect's route. Such forms, and the hops whose proposed paths do so, were set aside. At the boundary a lone Ti vacancy's lowest route passes through antisites in r²SCAN. Those weren't sought systematically beside the guest, so the guest's barrier may be too high, and its values don't compare with that vacancy's.", "r²SCAN": -0.26, "PBEsol": -0.28, "RPBE": -0.37}, {"member": "(113) twin boundary", "note": "For Nb in place of Ti, with one Ti vacancy, at the boundary: its highest hop along [1-10] moves 6 atoms at once, by 9.4 Å in all, in a cell only 8.3 Å wide, so its barrier may depend on that width. At the boundary a lone Ti vacancy's lowest route passes through antisites in r²SCAN. Those weren't sought systematically beside the guest, so the guest's barrier may be too high, and its values don't compare with that vacancy's.", "r²SCAN": -1.48, "PBEsol": -1.15, "RPBE": -1.26}], "agreement": {"margin": 0.05, "all methods": {"on_each_member's_sign": {"agree": 3, "disagree": 0}, "on_each_pair's_order": {"agree": 3, "disagree": 0}}, "PBEsol against r²SCAN": {"on_each_member's_sign": {"agree": 3, "disagree": 0}, "on_each_pair's_order": {"agree": 3, "disagree": 0}, "mean_difference": 0.12, "mean_absolute_difference_as_percent_of_the_mean_size": 17.0, "mean_absolute_difference_in_changes_between_members_as_percent_of_their_mean_size": 28.7}, "RPBE against r²SCAN": {"on_each_member's_sign": {"agree": 3, "disagree": 0}, "on_each_pair's_order": {"agree": 3, "disagree": 0}, "mean_difference": 0.0433, "mean_absolute_difference_as_percent_of_the_mean_size": 14.9, "mean_absolute_difference_in_changes_between_members_as_percent_of_their_mean_size": 27.0}}}, {"quantity": "activation energy of that mover's dilute flux in the easiest direction less the perfect crystal's, in eV (with the segregation energy counted)", "methods_and_checks": ["r²SCAN forms and saddles in the DFT code, from a learned potential's search, with the other methods as single points on those structures, scaled to their own lattices. They're at 0 K, with one defect in a small periodic cell. Each migration barrier counts from the lowest state in its own cell, so a boundary that binds the mover can have a higher one than the crystal and still carry more. A migration barrier leaves out the cost of forming the defect. Antisites weren't sought beside a guest, while one of the host's own defects stands for any small group that was found with that atom less or more. Too few measurements could be compared to pass or fail our migration barriers in conducting compounds. The mean error of r²SCAN was 1.56 eV for 3 loosely measured activation energies of guests in films of TiN (205% of their size, with all of ours too high). Such measurements disagree widely, and a film may have open gaps between its grains. "], "members": [{"member": "(011) twin boundary", "r²SCAN": -1.01, "PBEsol": -0.85, "RPBE": -0.91}, {"member": "(131) twin boundary", "note": "For Nb in place of Ti, with one Ti vacancy, at the boundary: in this narrow cell it can travel through its periodic image, by a closed row of displaced atoms or by leaving a part of itself behind, which is no lone defect's route. Such forms, and the hops whose proposed paths do so, were set aside. At the boundary a lone Ti vacancy's lowest route passes through antisites in r²SCAN. Those weren't sought systematically beside the guest, so the guest's barrier may be too high, and its values don't compare with that vacancy's.", "r²SCAN": -1.39, "PBEsol": -1.36, "RPBE": -1.4}, {"member": "(113) twin boundary", "note": "For Nb in place of Ti, with one Ti vacancy, at the boundary: its highest hop along [1-10] moves 6 atoms at once, by 9.4 Å in all, in a cell only 8.3 Å wide, so its barrier may depend on that width. At the boundary a lone Ti vacancy's lowest route passes through antisites in r²SCAN. Those weren't sought systematically beside the guest, so the guest's barrier may be too high, and its values don't compare with that vacancy's.", "r²SCAN": -3.02, "PBEsol": -2.7, "RPBE": -2.65}], "agreement": {"margin": 0.05, "all methods": {"on_each_member's_sign": {"agree": 3, "disagree": 0}, "on_each_pair's_order": {"agree": 3, "disagree": 0}}, "PBEsol against r²SCAN": {"on_each_member's_sign": {"agree": 3, "disagree": 0}, "on_each_pair's_order": {"agree": 3, "disagree": 0}, "mean_difference": 0.17, "mean_absolute_difference_as_percent_of_the_mean_size": 9.4, "mean_absolute_difference_in_changes_between_members_as_percent_of_their_mean_size": 14.4}, "RPBE against r²SCAN": {"on_each_member's_sign": {"agree": 3, "disagree": 0}, "on_each_pair's_order": {"agree": 3, "disagree": 0}, "mean_difference": 0.153, "mean_absolute_difference_as_percent_of_the_mean_size": 8.9, "mean_absolute_difference_in_changes_between_members_as_percent_of_their_mean_size": 18.9}}}]}